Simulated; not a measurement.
{"formula": "Sc2IrPd3Ge4", "space_group": "P-4m2", "property": "Bader charges", "method": {"name": "r²SCAN, with Bader's analysis of the density", "program": "our DFT code", "known_error": "In our tests on over 100 crystals, our DFT code's and VASP's mean charges of an element differed by 0.01 e in the median, and by about 0.3 e at most, in perchlorates, where our DFT code's match a calculation with all the electrons."}, "notes": ["Sites are numbered by element in the order of the structure's list, and are given only where an element's atoms differ by 0.05 e or more.", "A Bader charge is not an oxidation state: in a salt it's usually smaller, and in an alloy it also counts how the atoms share the space.", "Our own script averages the atoms' charges, and gives any maximum of the density on a bond between two like atoms of a non-metal or metalloid to those atoms.", "Electrons between the atoms, as in an electride, count as an atom's unless the density has a maximum there.", "The values leave out spin–orbit coupling."], "structure": {"cell": {"a": 3.941, "c": 11.051}, "sites": [["Sc", "2g", 0, 0.5, 0.2276], ["Pd", "1a", 0, 0, 0], ["Pd", "2g", 0, 0.5, 0.6472], ["Ir", "1b", 0.5, 0.5, 0], ["Ge", "1c", 0.5, 0.5, 0.5], ["Ge", "1d", 0, 0, 0.5], ["Ge", "2g", 0, 0.5, 0.8629]], "relaxed_in": "r²SCAN", "starting_structure": "a guess, made by putting other elements into a known structure and scaling its cell"}, "values": {"mean_charges_e": {"Sc": 1.64, "Ir": -0.98, "Pd": -0.82, "Ge": 0.04}, "charges_of_unlike_sites_e": {"Pd1": -0.5, "Pd2": -0.97, "Ge1": 0.13, "Ge2": 0.13, "Ge3": -0.06}, "mean_basin_volumes_Å3": {"Sc": 12.2, "Pd": 20.2, "Ir": 20.5, "Ge": 16.6}}, "ground_state": {"method": "r²SCAN", "program": "our DFT code", "energy_above_hull_meV_per_atom": 130, "magnetic_order": "none"}, "run_times": {"this_property": ["Our DFT code, r²SCAN single point with Bader charges (10 atoms, 486 k-points): 52 s on 4 vCPUs (AMD EPYC)."]}}